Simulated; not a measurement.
{"material": "F-43m HfPdSn(100) on P4/nmm Bi₂OS₂(001)", "family": "junctions of semiconductors and insulators", "design": {"substrate": "Bi2OS2", "film": "HfPdSn", "fit": 1}, "method": "One abrupt interface between two stoichiometric slabs in vacuum, at 0 K, with the film strained to the substrate. Indices are on the axes of each space group's standard setting. Each crystal was relaxed beforehand in r²SCAN+rVV10 in VASP. The learned potential PET-MAD ranked its faces and endings, and with D3 chose the arrangement, and but for magnetic metals and some other magnets set the film's thinning and inner displacements and each slab's far face, which DFT holds as they are. r²SCAN+rVV10 in our DFT code (PAW, 480 eV, dipole correction) relaxed up to 6 Å on each side of the interface, and the same atoms of each slab alone, for up to three pairs of endings. The values are those of the pair with the highest work of separation less the cost of its two cuts, which is the potential's less what the bare slabs gain in DFT. Band edges are those of the unstrained bulk crystals in HSE06, plus any spin–orbit shift, lined up by the atoms' potentials in each slab's middle, and followed to the interface along any field there. The spin–orbit shifts of Bi₂OS₂ are HSE06's own, on that build. They're how far the whole zone's edges move, against the mean potential, when the coupling is turned on. The spin–orbit shifts of HfPdSn are from r²SCAN in VASP.", "check_against_measurements": {"summary": "The valence offsets were compared with published measurements on 103 pairs, whatever face was measured, and the conduction offsets on 40, many of them derived from measured gaps. They were 0.91 and 0.93 eV off (root mean square). Half of the valence offsets were within 0.38 eV, but 19 missed by over 1 eV, and the worst by 3.9 eV. Sorted afterwards, those with a face that is said to be made neutral by a partly filled plane, or with a warning of a field, did no better than predicting no change, and those with a gap of over 6 eV were about 1.2 eV off. The work and the dipole are unchecked. About a fifth of the library was added after this comparison: most of its magnets, ordered alloys and semimetals, every crystal of over 24 atoms, and those with Pr, Nd or a noble gas.", "properties": {"valence offset": {"bar": "missed, with a mean error in a change of 0.92 eV, against a bar of 0.35 and 1.76 for predicting no change", "least_change_taken_as_resolved": "0.95 eV"}, "conduction offset": {"bar": "missed, with a mean error in a change of 0.70 eV, against a bar of 0.35 and 1.42 for predicting no change", "least_change_taken_as_resolved": "0.95 eV"}}}, "known_limit": "Our DFT code often warns that a k-mesh, which is shifted off Γ, lacks the crystal's symmetry. For 107 bulk crystals with that warning, the HSE06 gaps were within 0.1 eV of VASP's. Its effect on the slabs is untested.", "warnings": ["Nothing tests how far the two crystals would react in time, or whether this interface could be grown. Other faces, endings or oxygen contents can give very different values."], "caution": "Some of these results are doubtful; see the notes after them.", "substrate": {"formula": "Bi2OS2", "space_group": "P4/nmm", "lattice_lengths_A": [3.951, 3.951, 13.92], "face": "(001)", "cells_in_the_ending": 1, "outer_planes_before_relaxing": "S, Bi at 0.4 Å, S at 2.9 Å", "on_the_relaxed_bare_face": "each element's outermost atom lies at a depth of 0.0 Å for S, 0.3 Å for Bi and 5.4 Å for O", "hse06_gap_eV": 0.66, "r2scan_rvv10_gap_without_spin_orbit_coupling_eV": 1.16, "spin_orbit_coupling_included": true, "bare_ionisation_energy_eV": 5.43, "bare_electron_affinity_eV": 4.77}, "film": {"formula": "HfPdSn", "space_group": "F-43m", "lattice_lengths_A": [6.301, 6.301, 6.301], "face": "(100)", "cells_in_the_ending": 2, "outer_planes_before_relaxing": "Pd, Hf₂Sn₂ at 1.6 Å", "on_the_relaxed_bare_face": "each element's outermost atom lies at a depth of 0.0 Å for Pd, 1.2 Å for Sn and 1.4 Å for Hf", "note": "The lattice lengths are the unstrained crystal's, and the bare levels the strained film's.", "hse06_gap_eV": 0.58, "r2scan_rvv10_gap_without_spin_orbit_coupling_eV": 0.48, "spin_orbit_coupling_included": true, "bare_ionisation_energy_eV": 4.41, "bare_electron_affinity_eV": 3.83}, "fit": "4 cells of HfPdSn(100) on 5 of Bi₂OS₂(001), with [01-1] along [120], in 78.0 Å² and 184 atoms; the film is strained by −0.9% and −0.9% in the plane and +1.0% along its normal", "values": {"valence_offset_eV": null, "conduction_offset_eV": null, "work_of_separation_J_per_m2": 1.61, "shortest_distance_across_A": 2.41, "interface_dipole_eV": null, "alignment": null}, "standard_errors": {}, "definitions": {"valence_offset_eV": "The film's valence edge less the substrate's.", "conduction_offset_eV": "The film's conduction edge less the substrate's.", "work_of_separation_J_per_m2": "The energy to part the interface into two relaxed slabs, with the film still strained.", "shortest_distance_across_A": "The shortest distance between an atom of the substrate and one of the film.", "interface_dipole_eV": "How far joining raises the film's levels against the substrate's, from where a common vacuum level puts them."}, "search": ["the learned potential PET-MAD, with D3's dispersion, relaxed 32 placings, and has a work of separation of 1.75 J/m² for this one", "Bi₂OS₂ ends, before relaxing and in one cell of its face, in S, Bi at 0.4 Å, S at 2.9 Å", "HfPdSn(100) is made neutral by a partly filled outer plane, and ends, before relaxing and in 2 cells of its face, in Pd, Hf₂Sn₂ at 1.6 Å"], "other_endings": [], "bonding": "shortest distance across 2.41 Å (Hf–S, the film's atom first); contacts within 1.17 times their covalent radii and 0.7 Å of both atoms' shortest: Hf–S 6.4 per nm² at 2.41–2.56 Å, Pd–S 5.1 per nm² at 2.50–2.59 Å, Sn–S 1.3 per nm² at 2.66 Å, Pd–Bi 3.8 per nm² at 2.85–3.23 Å", "structure": {"cell_A": [[3.951, 7.902, 0.0], [-7.902, 3.951, 0.0], [0.0, 0.0, 64.0]], "symbols": "S Bi S Bi O O Bi S Bi S S Bi S Bi O O Bi S Bi S S Bi S Bi O O Bi S Bi S S Bi S Bi O O Bi S Bi S S Bi S Bi O O Bi S Bi S S Bi S Bi O O Bi S Bi S S Bi S Bi O O Bi S Bi S S Bi S Bi O O Bi S Bi S S Bi S Bi O O Bi S Bi S S Bi S Bi O O Bi S Bi S Pd Hf Sn Hf Sn Pd Pd Hf Sn Hf Sn Pd Pd Hf Sn Hf Sn Pd Pd Hf Sn Hf Sn Pd Pd Hf Sn Hf Sn Pd Pd Hf Sn Hf Sn Pd Pd Hf Sn Hf Sn Pd Pd Hf Sn Hf Sn Pd Pd Hf Sn Hf Sn Pd Pd Hf Sn Hf Sn Pd Pd Hf Sn Hf Sn Pd Pd Hf Sn Hf Sn Pd Pd Hf Sn Hf Sn Pd Pd Hf Sn Hf Sn Pd", "substrate_atoms": 100, "positions_from_the_learned_potential_A": [[-3.95, 5.93, 7.77], [-1.98, 3.95, 8.11], [-1.97, 3.95, 10.6], [-3.95, 5.93, 11.93], [-3.95, 3.95, 13.18], [-1.98, 5.93, 13.18], [-1.98, 3.95, 14.44], [-3.95, 5.93, 15.79], [-3.95, 5.93, 18.29], [-1.98, 3.95, 18.66], [-3.95, 5.93, 21.63], [-1.98, 3.95, 21.99], [-1.98, 3.95, 24.5], [-3.95, 5.93, 25.85], [-3.95, 3.95, 27.1], [-1.98, 5.93, 27.1], [-1.98, 3.95, 28.36], [-3.98, 5.86, 29.86], [-3.8, 6.24, 32.37], [-1.09, 5.86, 33.38], [-3.95, 9.88, 7.77], [-1.98, 7.9, 8.11], [-1.97, 7.9, 10.6], [-3.95, 9.88, 11.93], [-3.95, 7.9, 13.18], [-1.98, 9.88, 13.18], [-1.98, 7.9, 14.44], [-3.95, 9.88, 15.79], [-3.95, 9.88, 18.29], [-1.98, 7.9, 18.66], [-3.95, 9.88, 21.63], [-1.98, 7.9, 21.99], [-1.98, 7.9, 24.5], [-3.95, 9.88, 25.85], [-3.95, 7.9, 27.1], [-1.98, 9.88, 27.1], [-1.98, 7.9, 28.36], [-3.81, 9.99, 29.91], [3.09, 6.84, 32.56], [-2.72, 8.37, 34.51], [0.0, 1.98, 7.77], [-5.93, 3.95, 8.11], [-5.93, 3.95, 10.6], [0.0, 1.98, 11.93], [0.0, 0.0, 13.18], [-5.93, 5.93, 13.18], [-5.93, 3.95, 14.44], [0.0, 1.98, 15.79], [0.0, 1.98, 18.29], [-5.93, 3.95, 18.66], [0.0, 1.98, 21.63], [-5.93, 3.95, 21.99], [-5.93, 3.95, 24.5], [0.0, 1.98, 25.85], [0.0, 0.0, 27.1], [-5.93, 5.93, 27.1], [-5.93, 3.95, 28.36], [-0.02, 2.03, 29.78], [-0.29, 3.24, 31.99], [-7.09, 5.05, 33.3], [0.0, 5.93, 7.77], [1.97, 3.95, 8.11], [1.98, 3.95, 10.6], [-0.0, 5.93, 11.93], [0.0, 3.95, 13.18], [1.98, 5.93, 13.18], [1.98, 3.95, 14.44], [-0.0, 5.93, 15.79], [-0.0, 5.93, 18.29], [1.98, 3.95, 18.66], [-0.0, 5.93, 21.63], [1.98, 3.95, 21.99], [1.98, 3.95, 24.5], [-0.0, 5.93, 25.85], [0.0, 3.95, 27.1], [1.98, 5.93, 27.1], [1.98, 3.95, 28.36], [-0.05, 5.87, 29.88], [0.16, 7.66, 31.7], [-5.74, 8.14, 32.48], [-3.95, 1.98, 7.77], [1.97, 7.9, 8.11], [1.98, 7.9, 10.6], [-3.95, 1.98, 11.93], [0.0, 7.9, 13.18], [-1.98, 1.98, 13.18], [1.98, 7.9, 14.44], [-3.95, 1.98, 15.79], [-3.95, 1.98, 18.29], [1.98, 7.9, 18.66], [-3.95, 1.98, 21.63], [1.98, 7.9, 21.99], [1.98, 7.9, 24.5], [-3.95, 1.98, 25.85], [0.0, 7.9, 27.1], [-1.98, 1.98, 27.1], [1.98, 7.9, 28.36], [0.0, 9.82, 29.83], [-1.85, 10.02, 31.79], [-3.0, 2.53, 33.28], [-1.97, 4.77, 56.23], [-0.98, 6.75, 54.83], [1.82, 7.82, 55.06], [-2.96, 2.79, 54.83], [-1.81, 9.63, 55.06], [-0.99, 1.81, 53.3], [-4.94, 3.79, 53.3], [-1.97, 9.71, 51.74], [-2.96, 2.8, 51.72], [-3.95, 5.77, 51.74], [-6.91, 4.77, 51.72], [-1.97, 4.78, 50.15], [0.0, 8.73, 50.15], [-0.98, 6.75, 48.56], [-3.95, 5.76, 48.56], [-2.96, 2.8, 48.56], [-1.97, 9.71, 48.56], [-0.98, 1.81, 46.97], [-4.93, 3.79, 46.97], [-1.97, 9.71, 45.38], [-2.96, 2.8, 45.38], [1.98, 7.74, 45.38], [-0.98, 6.75, 45.38], [-1.97, 4.78, 43.79], [0.0, 8.73, 43.79], [-0.98, 6.75, 42.2], [-3.95, 5.76, 42.2], [-2.96, 2.8, 42.2], [0.0, 3.79, 42.2], [-0.98, 1.81, 40.61], [-4.93, 3.79, 40.61], [-0.01, 3.79, 39.04], [-2.96, 2.79, 39.0], [-3.94, 5.75, 39.05], [-6.92, 4.77, 39.03], [-1.97, 4.79, 37.46], [-0.02, 8.75, 37.35], [-7.16, 4.97, 35.73], [1.97, 7.7, 35.82], [-2.69, 2.71, 35.65], [-1.74, 10.25, 35.93], [-4.89, 4.06, 33.93], [-3.95, 10.7, 56.23], [-6.91, 4.78, 54.83], [-4.11, 5.84, 55.06], [-4.94, 8.72, 54.83], [0.16, 3.71, 55.06], [-2.96, 7.74, 53.3], [0.99, 5.76, 53.3], [0.01, 3.79, 51.74], [-4.93, 8.73, 51.72], [1.98, 7.74, 51.74], [-0.98, 6.75, 51.72], [-3.95, 10.7, 50.15], [-5.92, 6.75, 50.15], [-6.91, 4.78, 48.56], [1.98, 7.74, 48.56], [-4.93, 8.73, 48.56], [0.0, 3.79, 48.56], [-2.96, 7.74, 46.97], [0.99, 5.76, 46.97], [0.0, 3.79, 45.38], [-4.93, 8.73, 45.38], [-3.95, 5.76, 45.38], [-6.91, 4.78, 45.38], [-3.95, 10.7, 43.79], [-5.92, 6.75, 43.79], [-6.91, 4.78, 42.2], [1.98, 7.74, 42.2], [-4.93, 8.73, 42.2], [-1.97, 9.71, 42.2], [-2.96, 7.74, 40.61], [0.99, 5.76, 40.61], [-1.96, 9.71, 39.03], [-4.92, 8.74, 39.04], [1.97, 7.75, 39.0], [-0.98, 6.78, 38.99], [-3.93, 10.7, 37.44], [-5.91, 6.74, 37.51], [-1.12, 6.74, 35.69], [-4.03, 5.62, 35.93], [-4.76, 8.64, 35.9], [0.03, 3.81, 35.94], [1.24, 5.6, 34.37]], "relaxed_positions_A": [[-3.95, 5.93, 7.77], [-1.98, 3.95, 8.11], [-1.97, 3.95, 10.6], [-3.95, 5.93, 11.93], [-3.95, 3.95, 13.18], [-1.98, 5.93, 13.18], [-1.98, 3.95, 14.44], [-3.95, 5.93, 15.79], [-3.95, 5.93, 18.29], [-1.98, 3.95, 18.66], [-3.95, 5.93, 21.63], [-1.98, 3.95, 21.99], [-1.98, 3.95, 24.5], [-3.95, 5.93, 25.85], [-3.95, 3.95, 27.1], [-1.98, 5.93, 27.1], [-1.98, 3.95, 28.36], [-3.96, 5.82, 29.92], [-3.88, 6.24, 32.45], [-1.21, 5.95, 33.45], [-3.95, 9.88, 7.77], [-1.98, 7.9, 8.11], [-1.97, 7.9, 10.6], [-3.95, 9.88, 11.93], [-3.95, 7.9, 13.18], [-1.98, 9.88, 13.18], [-1.98, 7.9, 14.44], [-3.95, 9.88, 15.79], [-3.95, 9.88, 18.29], [-1.98, 7.9, 18.66], [-3.95, 9.88, 21.63], [-1.98, 7.9, 21.99], [-1.98, 7.9, 24.5], [-3.95, 9.88, 25.85], [-3.95, 7.9, 27.1], [-1.98, 9.88, 27.1], [-1.98, 7.9, 28.36], [-3.82, 9.85, 29.75], [3.01, 6.87, 32.5], [-3.01, 8.11, 34.83], [0.0, 1.98, 7.77], [-5.93, 3.95, 8.11], [-5.93, 3.95, 10.6], [0.0, 1.98, 11.93], [0.0, 0.0, 13.18], [-5.93, 5.93, 13.18], [-5.93, 3.95, 14.44], [0.0, 1.98, 15.79], [0.0, 1.98, 18.29], [-5.93, 3.95, 18.66], [0.0, 1.98, 21.63], [-5.93, 3.95, 21.99], [-5.93, 3.95, 24.5], [0.0, 1.98, 25.85], [0.0, 0.0, 27.1], [-5.93, 5.93, 27.1], [-5.93, 3.95, 28.36], [0.04, 2.02, 29.76], [-0.33, 3.53, 31.79], [-7.2, 5.12, 33.32], [0.0, 5.93, 7.77], [1.97, 3.95, 8.11], [1.98, 3.95, 10.6], [0.0, 5.93, 11.93], [0.0, 3.95, 13.18], [1.98, 5.93, 13.18], [1.98, 3.95, 14.44], [0.0, 5.93, 15.79], [0.0, 5.93, 18.29], [1.98, 3.95, 18.66], [0.0, 5.93, 21.63], [1.98, 3.95, 21.99], [1.98, 3.95, 24.5], [0.0, 5.93, 25.85], [0.0, 3.95, 27.1], [1.98, 5.93, 27.1], [1.98, 3.95, 28.36], [-0.09, 5.76, 30.05], [-0.01, 7.92, 31.82], [-5.82, 8.22, 32.61], [-3.95, 1.98, 7.77], [1.97, 7.9, 8.11], [1.98, 7.9, 10.6], [-3.95, 1.98, 11.93], [0.0, 7.9, 13.18], [-1.98, 1.98, 13.18], [1.98, 7.9, 14.44], [-3.95, 1.98, 15.79], [-3.95, 1.98, 18.29], [1.98, 7.9, 18.66], [-3.95, 1.98, 21.63], [1.98, 7.9, 21.99], [1.98, 7.9, 24.5], [-3.95, 1.98, 25.85], [0.0, 7.9, 27.1], [-1.98, 1.98, 27.1], [1.98, 7.9, 28.36], [0.09, 9.7, 29.77], [-2.02, 10.28, 31.65], [-3.14, 2.59, 33.28], [-2.01, 4.94, 56.33], [-1.02, 6.91, 54.92], [1.78, 7.98, 55.15], [-3.0, 2.95, 54.92], [-1.85, 9.79, 55.15], [-1.03, 1.98, 53.39], [-4.98, 3.95, 53.39], [-2.01, 9.87, 51.83], [-3.0, 2.96, 51.82], [-3.99, 5.93, 51.83], [-6.95, 4.94, 51.81], [-2.01, 4.94, 50.25], [-0.04, 8.89, 50.25], [-1.02, 6.91, 48.65], [-3.99, 5.92, 48.65], [-3.0, 2.96, 48.65], [-2.01, 9.88, 48.65], [-1.02, 1.97, 47.06], [-4.97, 3.95, 47.06], [-2.01, 9.88, 45.47], [-3.0, 2.96, 45.47], [1.94, 7.9, 45.47], [-1.02, 6.91, 45.47], [-2.01, 4.94, 43.88], [-0.04, 8.89, 43.88], [-1.02, 6.91, 42.29], [-3.99, 5.92, 42.29], [-3.0, 2.96, 42.29], [-0.04, 3.95, 42.29], [-1.02, 1.97, 40.7], [-4.97, 3.95, 40.7], [-0.05, 3.95, 39.12], [-3.0, 2.95, 39.05], [-3.97, 5.92, 39.14], [-6.95, 4.93, 39.1], [-2.02, 4.97, 37.49], [-0.05, 8.89, 37.43], [-7.22, 5.09, 35.76], [1.94, 7.9, 35.86], [-2.79, 2.84, 35.66], [-1.89, 10.21, 36.01], [-4.99, 4.12, 34.18], [-3.99, 10.86, 56.33], [-6.95, 4.94, 54.92], [-4.15, 6.0, 55.15], [-4.98, 8.88, 54.92], [0.12, 3.87, 55.15], [-3.0, 7.9, 53.39], [0.95, 5.92, 53.39], [-0.03, 3.95, 51.83], [-4.97, 8.89, 51.82], [1.94, 7.9, 51.83], [-1.02, 6.91, 51.81], [-3.99, 10.86, 50.25], [-5.96, 6.91, 50.25], [-6.95, 4.94, 48.65], [1.94, 7.9, 48.65], [-4.97, 8.89, 48.65], [-0.04, 3.95, 48.65], [-3.0, 7.9, 47.06], [0.95, 5.92, 47.06], [-0.04, 3.95, 45.47], [-4.97, 8.89, 45.47], [-3.99, 5.92, 45.47], [-6.95, 4.94, 45.47], [-3.99, 10.86, 43.88], [-5.96, 6.91, 43.88], [-6.95, 4.94, 42.29], [1.94, 7.9, 42.29], [-4.97, 8.89, 42.29], [-2.01, 9.88, 42.29], [-3.0, 7.9, 40.7], [0.95, 5.92, 40.7], [-2.0, 9.86, 39.12], [-4.97, 8.89, 39.14], [1.92, 7.91, 39.1], [-1.02, 6.92, 39.07], [-4.0, 10.87, 37.53], [-5.94, 6.91, 37.56], [-1.0, 6.82, 35.79], [-4.11, 5.71, 36.04], [-4.97, 8.89, 36.05], [-0.04, 3.92, 35.97], [1.19, 5.77, 34.4]], "largest_force_eV_per_A": 0.051}, "notes_on_the_results": {"warnings": ["Alone, the slab of HfPdSn has states deep in its gap, as a face that isn't fully reconstructed does. Its bare levels, the dipole and the work may therefore be far from a real surface's, and so may the line-up where the crystals hardly bond.", "The joined cell has next to no gap in r²SCAN, so the offsets depend on how the states there are filled.", "The joined cell has rearranged, moving an atom of S in Bi₂OS₂ by 2.9 Å, and another search could end elsewhere.", "The crystals have begun to react or mix, and the values include that. These atoms have lost at least half of their shortest bonds to their own crystal, and are bonded to the other: 1 S of Bi₂OS₂ (from Bi to Hf) and 1 Bi of Bi₂OS₂ (from S to Pd).", "The comparison with measurements had no search of the whole zone, and took every spin–orbit shift from r²SCAN, so it doesn't test how the edges of Bi₂OS₂ are found here."], "why_null": "Values of valence_offset_eV, conduction_offset_eV, interface_dipole_eV and alignment that aren't known to be sound are left out."}, "run_times": ["structure search with the learned potential PET-MAD and D3 (184 atoms): 375 s on 16 vCPUs (Intel Xeon).", "r²SCAN+rVV10 potentials and edges of a bulk crystal in our DFT code, 2 runs (3 to 10 atoms): 5 to 12 s each on 16 vCPUs (AMD EPYC, Intel Xeon).", "HSE06 band edges of a bulk crystal in our DFT code, 2 runs (3 to 10 atoms): 8 to 9 s each on 16 vCPUs (AMD EPYC).", "r²SCAN+rVV10 relaxation of a slab in our DFT code, 3 runs (84 to 184 atoms): 58 to 1,760 s each on 16 vCPUs (AMD EPYC, Intel Xeon).", "r²SCAN+rVV10 single point of a slab in our DFT code (184 atoms): 416 s on 60 vCPUs (Intel Xeon).", "r²SCAN+rVV10 single point of a slab in our DFT code, 2 runs (84 to 100 atoms): 109 to 511 s each on 16 vCPUs (AMD EPYC, Intel Xeon).", "HSE06 band edges of Bi₂OS₂, at listed points and over the zone, in our DFT code (10 atoms): 23 s on 16 vCPUs (Intel Xeon).", "HSE06 band edges of Bi₂OS₂ over the zone, without and with spin–orbit coupling, each started from r²SCAN, in our DFT code (10 atoms): 63 s on 16 vCPUs (Intel Xeon).", "HSE06 band edges of HfPdSn, at listed points and over the zone, in our DFT code (3 atoms): 15 s on 16 vCPUs (AMD EPYC)."]}